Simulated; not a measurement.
{"series": "added HCl, on bare β-Si₃N₄(10-10)", "what_changes": "the coverage", "about": "These values are gathered from the members' own records, and the series may have further members that aren't given here. A pair of members is compared in the methods that have both. The methods disagree on it if two put it in opposite orders, each by more than any stated margin, and it's otherwise too close to tell if one is within that margin. Signs are counted likewise. A percentage is null where the mean size is within the margin. Agreement between methods doesn't show that they're right.", "quantities": [{"quantity": "the mean energy of HCl(g) → HCl(surface, split or whole), in eV", "methods_and_checks": ["r²SCAN+rVV10, on the lowest structures that a search on learned potentials and DFT's relaxations found. A mean or a change counts from the starting surface. RPBE, rev-vdW-DF2 and HSE06 are single points on the r²SCAN+rVV10 structures and lattice, and of those only rev-vdW-DF2 has dispersion. The cell keeps the untreated lattice, so a modified layer can be strained. Energies have no zero-point, thermal or spin–orbit terms, and none is a barrier. These values haven't been checked against measurements."], "members": [{"member": "0.8 per nm², or 1/6 for each (1×1) cell of the unreconstructed face", "note": "Back bonds broken in the cell: 1. Added atoms that lie beneath a neighbour, other than H on N, O or a halogen: 0. Still whole: 0 of the 1 HCl.", "r²SCAN+rVV10": -4.25, "RPBE": -3.63, "rev-vdW-DF2": -3.98, "HSE06": -4.11}, {"member": "1.5 per nm², or 1/3 for each (1×1) cell of the unreconstructed face", "note": "Back bonds broken in the cell: 3. Added atoms that lie beneath a neighbour, other than H on N, O or a halogen: 0. Still whole: 0 of the 2 HCl.", "r²SCAN+rVV10": -4.37, "RPBE": -3.73, "rev-vdW-DF2": -4.08, "HSE06": -4.22}, {"member": "2.3 per nm², or 1/2 for each (1×1) cell of the unreconstructed face", "note": "Back bonds broken in the cell: 3. Added atoms that lie beneath a neighbour, other than H on N, O or a halogen: 0. Still whole: 0 of the 3 HCl.", "r²SCAN+rVV10": -4.41, "RPBE": -3.78, "rev-vdW-DF2": -4.12, "HSE06": -4.26}, {"member": "3.0 per nm², or 2/3 for each (1×1) cell of the unreconstructed face", "note": "Back bonds broken in the cell: 3. Added atoms that lie beneath a neighbour, other than H on N, O or a halogen: 0. Still whole: 0 of the 4 HCl.", "r²SCAN+rVV10": -4.28, "RPBE": -3.63, "rev-vdW-DF2": -4.01, "HSE06": -4.12}, {"member": "4.5 per nm², or 1 for each (1×1) cell of the unreconstructed face", "note": "Back bonds broken in the cell: 3. Added atoms that lie beneath a neighbour, other than H on N, O or a halogen: 0. Still whole: 0 of the 6 HCl.", "r²SCAN+rVV10": -3.85, "RPBE": -3.17, "rev-vdW-DF2": -3.6, "HSE06": -3.68}, {"member": "6.8 per nm², or 3/2 for each (1×1) cell of the unreconstructed face", "note": "Back bonds broken in the cell: 6. Added atoms that lie beneath a neighbour, other than H on N, O or a halogen: 0. Atoms other than H, N, O, S and halogens that lie over 1.2 Å from the starting places that they best match: 1 Si (up to 4.1 Å; 1 lifted by over 1.5 Å, and at most 2.3). Still whole: 1 of the 9 HCl. New bonds among the surface's own atoms: 1 Si–N.", "r²SCAN+rVV10": -2.79, "RPBE": -2.15, "rev-vdW-DF2": -2.6, "HSE06": -2.57}], "agreement": {"margin": 0.03, "all methods": {"on_each_member's_sign": {"agree": 6, "disagree": 0}, "on_each_pair's_order": {"agree": 14, "disagree": 0, "too_close_to_tell": 1}}, "RPBE against r²SCAN+rVV10": {"on_each_member's_sign": {"agree": 6, "disagree": 0}, "on_each_pair's_order": {"agree": 14, "disagree": 0, "too_close_to_tell": 1}, "mean_difference": 0.643, "mean_absolute_difference_as_percent_of_the_mean_size": 16.1, "mean_absolute_difference_in_changes_between_members_as_percent_of_their_mean_size": 3.7}, "rev-vdW-DF2 against r²SCAN+rVV10": {"on_each_member's_sign": {"agree": 6, "disagree": 0}, "on_each_pair's_order": {"agree": 14, "disagree": 0, "too_close_to_tell": 1}, "mean_difference": 0.26, "mean_absolute_difference_as_percent_of_the_mean_size": 6.5, "mean_absolute_difference_in_changes_between_members_as_percent_of_their_mean_size": 6.4}, "HSE06 against r²SCAN+rVV10": {"on_each_member's_sign": {"agree": 6, "disagree": 0}, "on_each_pair's_order": {"agree": 14, "disagree": 0, "too_close_to_tell": 1}, "mean_difference": 0.165, "mean_absolute_difference_as_percent_of_the_mean_size": 4.1, "mean_absolute_difference_in_changes_between_members_as_percent_of_their_mean_size": 4.9}}}, {"quantity": "the rise of the vacuum level over the slab's inside, in eV", "methods_and_checks": ["r²SCAN+rVV10, on the lowest structures that a search on learned potentials and DFT's relaxations found. A mean or a change counts from the starting surface. RPBE, rev-vdW-DF2 and HSE06 are single points on the r²SCAN+rVV10 structures and lattice, and of those only rev-vdW-DF2 has dispersion. The cell keeps the untreated lattice, so a modified layer can be strained. Energies have no zero-point, thermal or spin–orbit terms, and none is a barrier. These values haven't been checked against measurements. A rebuilt layer's shift of levels depends on the structure that its search ended in, which all the methods share. In 76 such layers a second search moved it by a mean 22% (0.24 eV) in r²SCAN+rVV10, and by up to 2 eV, with a change of sign. It moved 78 plain overlayers' shifts by a mean 4%, and seven of those by 0.05 to 0.5 eV."], "members": [{"member": "0.8 per nm², or 1/6 for each (1×1) cell of the unreconstructed face", "r²SCAN+rVV10": -0.15, "RPBE": -0.13, "rev-vdW-DF2": -0.15, "HSE06": -0.15}, {"member": "1.5 per nm², or 1/3 for each (1×1) cell of the unreconstructed face", "r²SCAN+rVV10": -0.43, "RPBE": -0.38, "rev-vdW-DF2": -0.42, "HSE06": -0.43}, {"member": "2.3 per nm², or 1/2 for each (1×1) cell of the unreconstructed face", "r²SCAN+rVV10": -0.42, "RPBE": -0.35, "rev-vdW-DF2": -0.41, "HSE06": -0.42}, {"member": "3.0 per nm², or 2/3 for each (1×1) cell of the unreconstructed face", "r²SCAN+rVV10": -0.44, "RPBE": -0.37, "rev-vdW-DF2": -0.44, "HSE06": -0.44}, {"member": "4.5 per nm², or 1 for each (1×1) cell of the unreconstructed face", "r²SCAN+rVV10": -0.55, "RPBE": -0.46, "rev-vdW-DF2": -0.56, "HSE06": -0.55}, {"member": "6.8 per nm², or 3/2 for each (1×1) cell of the unreconstructed face", "r²SCAN+rVV10": -0.44, "RPBE": -0.35, "rev-vdW-DF2": -0.46, "HSE06": -0.44}], "agreement": {"margin": 0.03, "all methods": {"on_each_member's_sign": {"agree": 6, "disagree": 0}, "on_each_pair's_order": {"agree": 9, "disagree": 0, "too_close_to_tell": 6}}, "RPBE against r²SCAN+rVV10": {"on_each_member's_sign": {"agree": 6, "disagree": 0}, "on_each_pair's_order": {"agree": 9, "disagree": 0, "too_close_to_tell": 6}, "mean_difference": 0.065, "mean_absolute_difference_as_percent_of_the_mean_size": 16.0, "mean_absolute_difference_in_changes_between_members_as_percent_of_their_mean_size": 22.7}, "rev-vdW-DF2 against r²SCAN+rVV10": {"on_each_member's_sign": {"agree": 6, "disagree": 0}, "on_each_pair's_order": {"agree": 9, "disagree": 0, "too_close_to_tell": 6}, "mean_difference": -0.00167, "mean_absolute_difference_as_percent_of_the_mean_size": 2.1, "mean_absolute_difference_in_changes_between_members_as_percent_of_their_mean_size": 10.1}, "HSE06 against r²SCAN+rVV10": {"on_each_member's_sign": {"agree": 6, "disagree": 0}, "on_each_pair's_order": {"agree": 9, "disagree": 0, "too_close_to_tell": 6}, "mean_difference": 0.0, "mean_absolute_difference_as_percent_of_the_mean_size": 0.0, "mean_absolute_difference_in_changes_between_members_as_percent_of_their_mean_size": 0.0}}}, {"quantity": "the mean energy of HCl(g) → HCl(surface, split or whole), with the RPA, in eV", "methods_and_checks": ["r²SCAN+rVV10, as for the other mean energy. The RPA is exact exchange and the random-phase approximation's correlation on PBEsol's orbitals, in the DFT code, as single points without spin on the r²SCAN+rVV10 structures, and rSE adds renormalised single excitations. The slabs have one shifted k-point, or 2×2 where that needed a large correction, and 10 Å or more of vacuum, and the response a cutoff of 200 eV, with the DFT code's own corrections for the mesh and that cutoff. A 2×2 mesh moved three such energies by at most 2%, and six with large corrections by 1 to 22% (about 0.02 eV at most). 400 eV moved three on Si(100) by about 1%. These values haven't been checked against measurements."], "members": [{"member": "0.8 per nm², or 1/6 for each (1×1) cell of the unreconstructed face", "r²SCAN+rVV10": -4.25, "RPA": -4.06, "RPA+rSE": -3.98}, {"member": "1.5 per nm², or 1/3 for each (1×1) cell of the unreconstructed face", "r²SCAN+rVV10": -4.37, "RPA": -4.18, "RPA+rSE": -4.09}, {"member": "2.3 per nm², or 1/2 for each (1×1) cell of the unreconstructed face", "r²SCAN+rVV10": -4.41, "RPA": -4.22, "RPA+rSE": -4.13}, {"member": "3.0 per nm², or 2/3 for each (1×1) cell of the unreconstructed face", "r²SCAN+rVV10": -4.28, "RPA": -4.1, "RPA+rSE": -4.01}, {"member": "4.5 per nm², or 1 for each (1×1) cell of the unreconstructed face", "r²SCAN+rVV10": -3.85, "RPA": -3.69, "RPA+rSE": -3.63}, {"member": "6.8 per nm², or 3/2 for each (1×1) cell of the unreconstructed face", "r²SCAN+rVV10": -2.79, "RPA": -2.62, "RPA+rSE": -2.61}], "agreement": {"margin": 0.03, "all methods": {"on_each_member's_sign": {"agree": 6, "disagree": 0}, "on_each_pair's_order": {"agree": 14, "disagree": 0, "too_close_to_tell": 1}}, "RPA against r²SCAN+rVV10": {"on_each_member's_sign": {"agree": 6, "disagree": 0}, "on_each_pair's_order": {"agree": 14, "disagree": 0, "too_close_to_tell": 1}, "mean_difference": 0.18, "mean_absolute_difference_as_percent_of_the_mean_size": 4.5, "mean_absolute_difference_in_changes_between_members_as_percent_of_their_mean_size": 2.3}, "RPA+rSE against r²SCAN+rVV10": {"on_each_member's_sign": {"agree": 6, "disagree": 0}, "on_each_pair's_order": {"agree": 14, "disagree": 0, "too_close_to_tell": 1}, "mean_difference": 0.25, "mean_absolute_difference_as_percent_of_the_mean_size": 6.3, "mean_absolute_difference_in_changes_between_members_as_percent_of_their_mean_size": 7.0}}}, {"quantity": "the energy to take off NH₃(g), in eV", "methods_and_checks": ["r²SCAN+rVV10. Each value is one local removal from the lowest structure that a search found, with ligands from within 5 Å. What stays behind was only relaxed, so a value is an upper bound, and can jump by several eV between members with the atom that was within reach and how well its hole heals. All the methods share those structures, so their agreement doesn't make such a jump a trend in etching. None has been checked against a measurement. RPBE, rev-vdW-DF2 and HSE06 are single points on the r²SCAN+rVV10 structures and lattice, and of those only rev-vdW-DF2 has dispersion. The cell keeps the untreated lattice, so a modified layer can be strained. Energies have no zero-point, thermal or spin–orbit terms, and none is a barrier."], "members": [{"member": "4.5 per nm², or 1 for each (1×1) cell of the unreconstructed face", "note": "Bonds cut: 2 Si–N and 2 N–H. It had 1 of its 3 ligands, and took 2 from other atoms.", "r²SCAN+rVV10": 6.9, "RPBE": 5.53, "rev-vdW-DF2": 6.41, "HSE06": 6.69}, {"member": "6.8 per nm², or 3/2 for each (1×1) cell of the unreconstructed face", "note": "Bonds cut: 3 Si–N and 3 N–H. It had none of its 3 ligands, and took 3 from other atoms.", "r²SCAN+rVV10": 5.68, "RPBE": 4.54, "rev-vdW-DF2": 5.25, "HSE06": 5.47}], "agreement": {"margin": 0.03, "all methods": {"on_each_member's_sign": {"agree": 2, "disagree": 0}, "on_each_pair's_order": {"agree": 1, "disagree": 0}}, "RPBE against r²SCAN+rVV10": {"on_each_member's_sign": {"agree": 2, "disagree": 0}, "on_each_pair's_order": {"agree": 1, "disagree": 0}, "mean_difference": -1.25, "mean_absolute_difference_as_percent_of_the_mean_size": 20.0, "mean_absolute_difference_in_changes_between_members_as_percent_of_their_mean_size": 18.9}, "rev-vdW-DF2 against r²SCAN+rVV10": {"on_each_member's_sign": {"agree": 2, "disagree": 0}, "on_each_pair's_order": {"agree": 1, "disagree": 0}, "mean_difference": -0.46, "mean_absolute_difference_as_percent_of_the_mean_size": 7.3, "mean_absolute_difference_in_changes_between_members_as_percent_of_their_mean_size": 4.9}, "HSE06 against r²SCAN+rVV10": {"on_each_member's_sign": {"agree": 2, "disagree": 0}, "on_each_pair's_order": {"agree": 1, "disagree": 0}, "mean_difference": -0.21, "mean_absolute_difference_as_percent_of_the_mean_size": 3.3, "mean_absolute_difference_in_changes_between_members_as_percent_of_their_mean_size": 0.0}}}]}